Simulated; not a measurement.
{"formula": "FrLiNd2O4", "space_group": "Cmcm", "property": "effective masses", "method": {"name": "r²SCAN without spin–orbit coupling or phonons, as the bare bands' conductivity masses, averaged over each edge's carriers at 300 K", "program": "Our DFT code and BoltzTraP2 26.3.1"}, "notes": ["A carrier's mass is the harmonic mean over directions.", "The distance to the next band is the least at one k-point, among the states within 0.1 eV of the edge.", "Spin–orbit coupling on its heavy atoms can change the masses markedly.", "Real 4f levels, which are left out, can lie within the gap, and then take the place of a band edge.", "Coordinates of k are in the reciprocal axes of the conventional cell.", "The remaining notes are on the crystal's structure and ground state.", "Nearly all the compounds of Fr from which the hull is built are copies of like elements' compounds, so a missing competing phase is likelier than usual.", "Nd is calculated as trivalent, with its 4f electrons held in the core, so their moment and levels are left out. Its PAW file is pslibrary's, regenerated with an added f projector that was set by agreement with VASP.", "The gap in r²SCAN is usually too narrow, but the 4f levels that are left out, above all Pr's and Tb's, can really lie inside a wide gap, and make the real one narrower still.", "The ground state's values with spin–orbit coupling are our DFT code's without it, plus the changes that VASP finds in r²SCAN, since our DFT code can't add it with our PAW files that hold 4f electrons in the core."], "caution": "Some of these results are doubtful; see the notes after them.", "structure": {"cell": {"a": 3.667, "b": 12.46, "c": 12.065}, "sites": [["Fr", "4c", 0, 0.0986, 0.25], ["Li", "4c", 0, 0.8159, 0.25], ["Nd", "8f", 0, 0.3654, 0.057], ["O", "4a", 0, 0, 0], ["O", "4c", 0, 0.3861, 0.25], ["O", "8f", 0, 0.2454, 0.598]], "relaxed_in": "r²SCAN", "starting_structure": "a guess, made by putting other elements into another crystal's structure, with its cell estimated from like compounds, by learned potentials and a fit to DFT's volumes"}, "values": {"electron_mass_mₑ": 0.64, "electron_masses_by_direction_mₑ": {"along a": 0.34, "along b": 1.0, "along c": 1.2}, "electron_density_of_states_mass_mₑ": 0.74, "effective_density_of_conduction_states_at_300_K_per_cm3": 1.6e+19, "conduction_bottom_at": "zone-boundary point k = (0, 1, 0)", "distance_to_the_next_conduction_band_eV": 0.23, "hole_mass_mₑ": 5.1, "hole_masses_by_direction_mₑ": {"along c": 2.6, "along a": 6.4, "along b": 19}, "hole_density_of_states_mass_mₑ": 6.7, "effective_density_of_valence_states_at_300_K_per_cm3": 4.4e+20, "valence_top_at": "Γ", "distance_to_the_next_valence_band_eV": 0.0}, "ground_state": {"method": "r²SCAN", "program": "our DFT code", "energy_above_hull_meV_per_atom": 0, "magnetic_order_without_4f_moments": "none"}, "notes_on_the_results": {"notes": ["A check of the slopes at some points suggests that the interpolation makes the holes about 9% too light."], "on_the_method": {"known_error": "We have no test on bands as narrow as its holes', whose masses depend strongly on the functional, and whose real carriers often hop as small polarons."}}, "run_times": {"this_property": ["Our DFT code, r²SCAN single point with band energies, 6 runs (16 atoms, 48 k-points): from 26 s (bands at 50 k-points) to 48 s (bands at 320 k-points) on 16 vCPUs (Intel Xeon), summing to 3.5 min.", "BoltzTraP2, band interpolation and Boltzmann transport (16 atoms, 9 bands, 725 irreducible k-points): 23 s on 4 vCPUs (AMD EPYC).", "Together these used 58 vCPU-minutes."]}}